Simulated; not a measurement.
{"reaction": "CrO2Cl2 + Al(CH3)3 → CrO2(CH3)Cl + Al(CH3)2Cl", "what": "Exchange of ligands in the gas: Cl on Cr changes places with CH3 on the Al of Al(CH3)3.", "about": "One reaction of two uncharged molecules in the gas. The first is a precursor for atomic layer or chemical vapour deposition, a fragment of one or the product of its earlier exchanges, and the other a co-reactant, etchant, by-product or radical that it may meet. Such reactions run where doses overlap, and are only analogues of those on a surface. The reaction was listed by rule, so the same pair may react faster in another way, and its molecules may never have been made. Each is taken as a monomer, though some, such as BH3 and many of Al's, dimerise. Formulas show which atoms are joined, and no multiple bonds.", "method": {"program": "PySCF 2.15.1, in Gaussian basis sets with density fitting. Elements beyond Kr have scalar-relativistic core potentials, and lighter ones no relativity.", "search": "The learned potential OrbMol-v2 searched each molecule's shapes, conformers and spins. It sought the path from random guesses with the bonds half made, and by drawing the free molecules together, and followed each saddle down on both sides. Isomers of one complex are taken to interconvert freely.", "structures": "The lowest few forms of each molecule and the lowest path's saddles were relaxed in ωB97X-D3(BJ), in def2-TZVP with def2-SVP on C and H. So were that path's intermediates, and the reactants' complex and the deepest one where the potential binds them by over 34 kJ/mol, in one whole spin. That functional also gave the harmonic vibrations (by finite differences), the dipoles, the Mayer bond orders and the Hirshfeld charges, whose free atoms are spherical, spin-restricted Hartree–Fock ones.", "energies": "Single points on those structures in def2-TZVPD, with no counterpoise correction. ωB97M-V is the main method, and each molecule has the spin that is lowest in it. Open shells are unrestricted, and so is a singlet saddle, pair's complex or molecule with a partly filled d shell, where ωB97X-D3(BJ) finds that lower. Those states were tested for stability only in that functional, from which the others start. The d⁰ molecules of Cr, Ru and Os were tested too, unless a doubt says otherwise, but are taken as open shells only where all four functionals prefer that by 8 kJ/mol or more, since exact exchange favours it. Other singlet molecules are restricted and untested. r²SCAN has no exact exchange, and usually puts barriers too low. Spin–orbit coupling is left out, but for the levels of free O, OH and halogen atoms, which are from separate first-order PBE0 runs in our DFT code.", "CCSD(T)": "On restricted Hartree–Fock orbitals with a frozen core, in def2-TZVPP, plus MP2's change on going to def2-QZVPP. It isn't extrapolated to a complete basis. Transition metals' outer s and p shells, and the d shells of Ga to Br and In to I, are correlated in these valence bases with no counterpoise correction, which overbinds their saddles and complexes (by up to 26 kJ/mol, or 39%, in a few tests in MP2).", "thermal_terms": "Ideal gases at 1 bar, of rigid rotors with unscaled harmonic vibrations, each in one conformer. The entropy of modes under about 100 cm⁻¹ is damped by Grimme's formula. All the methods share these terms.", "rates": "Transition-state theory from the free reactants over each saddle, with Eckart's tunnelling. That is in series with their meeting, as hard spheres 5 Å across, and with the products' parting, by detailed balance with such a meeting (or for a single product, with its falling apart at kT/h). They're forward rates, in the limit of high pressure, with any complex in a steady state. An error of 10 kJ/mol changes one eightfold at 300 °C. The shared entropies' error can be tenfold too, and isn't in the spread."}, "known_errors": ["Against measurements on small molecules, ωB97M-V missed three of our five marks. Its reaction enthalpies are off by 7 kJ/mol on average (8%) in 27 cases with no transition metal, which passed, and by 20 (24%) in 14 with one, which missed. Its 16 rates of abstraction are off threefold on average, which passed. Its 12 other rates are off twentyfold, and their changes between like cases by 106%, which missed. The worst are its only two of transition metals: Ti(NMe2)4 with NH3 is ten million times too slow, for no known reason, and Fe(CO)4 with H2, which changes spin, 20,000 times too fast. Its 20 activation energies are off by 7 kJ/mol (42%), which missed. In that order CCSD(T), which lacks that Ti case, is off by 6%, 16%, elevenfold, eightfold and 21%. Four more cases have no calculated rate. Nearly all the rates are of silanes and germanes, and none is of Mo, W, Ru, Rh or Ir, nor of an exchange between centres, a silylation, an addition to an oxo or a transfer of O.", "In 47 random cases with a rate, most of them small, a separate search from other random starts gave one over ten times higher in 1 (2%), by 300,000 times, and over ten times lower in 2.", "DFT refines only the potential's lowest saddle for a stage, unless that fails. "], "molecules": {"CrO2Cl2": {"spin": "singlet", "reacting_bonds": ["Cr–Cl 2.11 Å, order 1.05"], "charges_e": ["Cr +0.70"], "dipole_D": 0.34, "symmetry_number": 2}, "Al(CH3)3": {"spin": "singlet", "reacting_bonds": ["Al–C 1.96 Å, order 1.05"], "dipole_D": 0.01, "symmetry_number": 6}, "CrO2(CH3)Cl": {"spin": "singlet", "reacting_bonds": ["Cr–C 1.97 Å, order 1.06"], "charges_e": ["Cr +0.70"], "dipole_D": 2.36, "symmetry_number": 1}, "Al(CH3)2Cl": {"spin": "singlet", "reacting_bonds": ["Al–Cl 2.11 Å, order 1.14"], "charges_e": ["Al +0.58"], "dipole_D": 2.18, "symmetry_number": 2}}, "reaction_enthalpy_at_298_K_kJ_mol": {"ωB97M-V": -99.0, "PW6B95-D3(BJ)": -90.0, "PBE0-D3(BJ)": -87.7, "r²SCAN-D4": -77.7, "CCSD(T)": -98.6, "range": "21.3 kJ/mol, 24% of their mean size", "signs": "agree"}, "of_which_zero_point_kJ_mol": 3.3, "reaction_entropy_at_298_K_J_mol_K": 9.1, "ωB97M-V_reaction_free_energy_at_1_bar_kJ_mol": {"100 °C": -102.7, "200 °C": -104.1, "300 °C": -105.5, "400 °C": -106.9}, "paths": [{"whole_spin": "singlet", "tries": 128, "path": "The lowest found. A lower one may exist.", "stages": [{"saddle_between": "the reactants' complex and the products' complex, by descents in DFT", "imaginary_mode_cm-1": "112i", "enthalpy_over_the_free_reactants_at_298_K_kJ_mol": {"ωB97M-V": 6.0, "PW6B95-D3(BJ)": -6.7, "PBE0-D3(BJ)": -2.6, "r²SCAN-D4": -12.2, "CCSD(T)": -1.4, "range": "18.2 kJ/mol, of values near zero", "signs": "differ"}, "of_which_zero_point_kJ_mol": 6.8, "entropy_at_298_K_J_mol_K": -194.5, "parting": ["Cr–Cl 2.14 Å, order 1.08", "Al–C 2.03 Å, order 0.75"], "forming": ["Cr–C 2.64 Å, order 0.36", "Al–Cl 3.70 Å, order 0.00"], "other_bonds_between_the_two": ["O–Al 2.00 Å, order 0.40"], "charge_on_the_first_reactants_atoms_e": 0.1, "structure_Å": "Cr 0.00 0.00 0.00; Cl 1.13 0.88 1.60; Cl 0.41 -0.20 -2.10; O -1.05 1.10 -0.12; O -0.75 -1.28 0.52; Al 0.67 -2.68 0.64; C 0.73 -3.05 2.56; H 0.85 -2.13 3.15; H -0.18 -3.56 2.91; H 1.58 -3.71 2.80; C 2.18 -1.48 0.01; H 2.52 -2.13 -0.82; H 2.85 -1.62 0.88; H 2.41 -0.47 -0.34; C 0.10 -3.97 -0.70; H 0.87 -4.75 -0.86; H -0.82 -4.50 -0.40; H -0.09 -3.50 -1.68"}], "lowest_complexes_found": [{"what": "the products' complex", "enthalpy_over_the_free_reactants_at_298_K_kJ_mol": {"ωB97M-V": -161.1, "PW6B95-D3(BJ)": -159.3, "PBE0-D3(BJ)": -154.4, "r²SCAN-D4": -151.9, "range": "9.2 kJ/mol, 6% of their mean size", "signs": "agree"}, "entropy_at_298_K_J_mol_K": -164.1, "parting": ["Cr–Cl 3.46 Å, order 0.07", "Al–C 4.06 Å, order 0.00"], "forming": ["Cr–C 1.96 Å, order 1.07", "Al–Cl 2.17 Å, order 0.95"], "other_bonds_between_the_two": ["O–Al 1.99 Å, order 0.41"], "charge_on_the_first_reactants_atoms_e": -0.09}]}], "rates": {"°C": [100, 200, 300, 400], "log10_rate_constant_cm3_per_molecule_and_s": {"ωB97M-V": [-17.4, -17.0, -16.7, -16.4], "PW6B95-D3(BJ)": [-15.6, -15.6, -15.5, -15.4], "PBE0-D3(BJ)": [-16.2, -16.0, -15.9, -15.8], "r²SCAN-D4": [-14.8, -15.0, -15.0, -15.0], "CCSD(T)": [-16.4, -16.2, -16.0, -15.9], "range": [2.6, 2.0, 1.7, 1.4]}, "ωB97M-V_log10_chance_per_collision": [-7.9, -7.5, -7.3, -7.1], "ωB97M-V_limited_at_300_°C_by": "a saddle", "ωB97M-V_tunnelling_factor_at_the_highest_saddle": [1.0, 1.0, 1.0, 1.0]}, "doubts": ["Some of these results are doubtful; see the notes after them."], "notes_on_the_results": {"doubts": ["In ωB97X-D3(BJ) CrO2(CH3)Cl has a singlet form at least 33 kJ/mol lower, in which a new C–O bond has formed, so it may not last."]}, "run_times": ["search over shapes, conformers and spins, with the learned potential OrbMol-v2, 4 runs (5 to 13 atoms): 19 to 28 s each on 4 vCPUs (AMD EPYC).", "ωB97X-D3(BJ) relaxations and vibrations, and single points in four functionals, in PySCF, 4 runs (5 to 8 atoms): 191 to 1,897 s each on 8 vCPUs (AMD EPYC, Intel Xeon).", "ωB97X-D3(BJ) relaxations and vibrations, and single points in four functionals, in PySCF, 2 runs (10 to 13 atoms): 141 to 320 s each on 4 vCPUs (AMD EPYC).", "search for a reaction's path, with the learned potential OrbMol-v2, 2 runs (18 atoms): 284 to 538 s each on 16 vCPUs (AMD EPYC, Intel Xeon).", "ωB97X-D3(BJ) saddle search and vibrations, and single points in four functionals, in PySCF (18 atoms): 4,086 s on 16 vCPUs (AMD EPYC).", "ωB97X-D3(BJ) relaxation of a complex, its vibrations, and single points in four functionals, in PySCF (18 atoms): 1,554 s on 16 vCPUs (AMD EPYC).", "CCSD(T) in a triple-zeta basis, and MP2 in that and a quadruple-zeta one, in PySCF (18 atoms): 13,443 s on 32 vCPUs (AMD EPYC).", "CCSD(T) in a triple-zeta basis, and MP2 in that and a quadruple-zeta one, in PySCF, 4 runs (5 to 13 atoms): 167 to 427 s each on 8 vCPUs (AMD EPYC)."]}